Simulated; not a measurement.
{"formula": "EuAlB3O7", "space_group": "Cmme", "property": "Bader charges", "method": {"name": "r²SCAN, with Bader's analysis of the density", "program": "our DFT code", "known_error": "In our tests on over 100 crystals, our DFT code's and VASP's mean charges of an element differed by 0.01 e in the median, and by about 0.3 e at most, in perchlorates, where our DFT code's match a calculation with all the electrons."}, "notes": ["A Bader charge is not an oxidation state: in a salt it's usually smaller, and in an alloy it also counts how the atoms share the space.", "Our own script averages the atoms' charges, and gives any maximum of the density on a bond between two like atoms of a non-metal or metalloid to those atoms.", "The remaining notes are on the crystal's structure and ground state.", "r²SCAN can make the volume of a compound of divalent Eu 5% too small.", "r²SCAN puts europium's filled 4f states too high, so the real gap may be much wider than r²SCAN's.", "r²SCAN can choose the wrong magnetic order, or give one to a crystal that really has none."], "caution": "The crystal's structure or ground state is in some doubt; see the notes after the results.", "values": {"mean_charges_e": {"Eu": 1.64, "Al": 2.59, "B": 2.43, "O": -1.65}, "mean_basin_volumes_Å3": {"Eu": 17.0, "Al": 3.3, "B": 1.2, "O": 11.7}}, "structure": {"cell": {"a": 8.096, "b": 11.855, "c": 4.409}, "sites": [["Eu", "4e", 0.25, 0.25, 0], ["Al", "4c", 0, 0, 0], ["B", "4b", 0.25, 0, 0.5], ["B", "8m", 0, 0.1353, 0.463], ["O", "4g", 0, 0.25, 0.3461], ["O", "8m", 0, 0.1282, 0.7781], ["O", "16o", 0.1448, 0.0719, 0.3041]], "relaxed_in": "r²SCAN", "starting_structure": "a guess, made by putting other elements into another crystal's structure, and relaxing or resizing it with learned potentials"}, "ground_state": {"method": "r²SCAN", "program": "our DFT code", "energy_above_hull_meV_per_atom": 0, "magnetic_order": "ferromagnetic", "kind_of_order_is_decided_in_this_method": false}, "notes_on_the_results": {"notes": ["The remaining notes are on the crystal's structure and ground state.", "The magnetic order is undecided, since the lowest states are too close to rank with confidence.", "The gap depends on the order: in r²SCAN and on the same k-points, another state, with opposed spins and no net moment, has a gap that is 0.10 eV wider."]}, "run_times": {"this_property": ["Our DFT code, r²SCAN single point with Bader charges (24 atoms, 320 k-points, spin-polarised): 61 s on 16 vCPUs (Intel Xeon)."]}}